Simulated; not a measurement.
{"material": "amorphous Si₆₂Al₂₆Y₁₂ oxynitride with 5% N", "family": "silicate, aluminate and oxynitride glasses", "design": {"Al": 26, "Mg": 0, "Sr": 0, "La": 0, "Y": 12, "Sc": 0, "Ta": 0, "Ti": 0, "nitrogen": 5}, "nominal_atomic_percent": {"Si": 22.42, "Al": 9.4, "Y": 4.34, "O": 60.65, "N": 3.19}, "method": "One small cell of this glass, which a learned potential quenched from the melt. r²SCAN in the DFT code relaxed the atoms without spin, in a cell whose volume the potential had set, and HSE06 was run on the result. A gap lies between a cell's highest filled and lowest empty levels at Γ, so tail and defect states count. The formation energy is from the elements' crystals and O₂ and N₂ molecules, with no correction. The quench is many orders of magnitude faster than any real melt's, and the glass has no hydrogen or pores, so a deposited film may be denser or lighter. This composition may crystallise, unmix or lose nitrogen when it is really melted.", "check_against_measurements": "None of these values has been checked against measurements.", "atoms_in_the_cell": {"Al": 7, "N": 2, "O": 48, "Si": 18, "Y": 3}, "shows_crystalline_order": false, "formation_energy_ev_per_atom": -2.983, "r2scan_gap_ev": 4.741, "hse06_gap_ev": 5.779, "relaxation": {"converged": true, "steps": 11, "energy_change_ev": -0.073, "largest_force_left_ev_per_angstrom": 0.02}, "structure_from_the_learned_potential": {"cubic_cell_side_angstrom": 10.235, "positions_angstrom": {"Al": [[9.603, 7.971, 5.724], [0.623, 6.244, 9.921], [9.417, 2.906, 7.862], [8.032, 3.805, 4.905], [3.295, 2.39, 6.127], [6.49, 9.264, 2.977], [6.617, 8.858, 5.582]], "N": [[4.043, 2.377, 7.85], [0.58, 10.128, 1.994]], "O": [[0.457, 7.447, 1.019], [5.782, 5.851, 2.56], [6.796, 3.966, 1.062], [5.287, 10.234, 7.816], [1.025, 2.539, 2.887], [8.202, 8.951, 6.286], [8.406, 4.242, 7.417], [2.71, 8.89, 0.853], [7.92, 1.61, 1.225], [2.918, 4.159, 9.48], [9.271, 6.326, 9.088], [0.261, 9.308, 9.663], [4.484, 1.902, 5.011], [2.978, 8.933, 7.652], [6.523, 6.416, 0.072], [10.001, 8.412, 4.102], [7.731, 9.779, 9.678], [4.967, 7.714, 8.824], [9.703, 0.802, 4.257], [4.51, 5.938, 4.829], [6.092, 2.16, 2.967], [6.336, 0.039, 4.47], [8.34, 3.538, 3.095], [4.081, 0.553, 10.018], [5.19, 9.458, 1.865], [7.106, 6.535, 7.774], [9.349, 6.38, 6.334], [7.111, 5.3, 4.843], [5.054, 5.052, 8.425], [2.441, 6.82, 6.209], [8.207, 9.346, 2.489], [9.768, 1.578, 6.727], [8.349, 6.145, 1.79], [0.624, 3.519, 8.553], [0.564, 8.564, 6.904], [3.238, 4.313, 6.54], [0.848, 4.737, 0.637], [8.765, 1.749, 8.991], [9.803, 3.461, 5.05], [1.759, 1.901, 5.528], [2.004, 5.108, 4.234], [6.452, 7.792, 4.088], [6.225, 1.82, 9.443], [1.719, 6.821, 8.722], [5.212, 8.243, 6.301], [3.071, 0.892, 2.146], [1.48, 2.088, 0.404], [7.083, 2.436, 5.399]], "Si": [[1.467, 3.53, 9.905], [3.839, 4.017, 8.148], [5.964, 6.169, 4.151], [6.906, 5.542, 1.429], [4.583, 8.784, 7.656], [1.521, 1.386, 1.911], [8.588, 5.842, 7.634], [9.681, 9.748, 3.241], [0.182, 1.932, 5.239], [3.015, 5.569, 5.37], [1.892, 7.741, 7.425], [5.972, 1.686, 4.536], [7.602, 1.156, 9.939], [3.835, 10.044, 1.19], [1.085, 8.978, 0.791], [4.857, 1.237, 8.786], [5.871, 6.388, 8.794], [7.295, 2.815, 2.103]], "Y": [[0.327, 4.507, 3.017], [8.489, 7.96, 0.499], [9.366, 10.004, 7.959]]}}, "structure_relaxed_by_dft": {"cubic_cell_side_angstrom": 10.235, "positions_angstrom": {"Al": [[9.588, 7.958, 5.731], [0.667, 6.232, 9.93], [9.425, 2.911, 7.923], [7.996, 3.784, 4.824], [3.262, 2.39, 6.122], [6.495, 9.275, 2.979], [6.61, 8.865, 5.589]], "N": [[4.03, 2.374, 7.833], [0.612, 10.111, 2.015]], "O": [[0.511, 7.426, 1.049], [5.769, 5.845, 2.555], [6.762, 3.971, 1.032], [5.271, 10.225, 7.817], [1.041, 2.523, 2.908], [8.198, 8.952, 6.296], [8.415, 4.258, 7.568], [2.733, 8.939, 0.78], [7.83, 1.577, 1.222], [2.943, 4.166, 9.477], [9.305, 6.368, 9.115], [0.233, 9.277, 9.706], [4.441, 1.862, 5.011], [2.965, 8.942, 7.656], [6.494, 6.408, 0.068], [9.993, 8.4, 4.111], [7.728, 9.771, 9.645], [4.94, 7.706, 8.809], [9.69, 0.793, 4.279], [4.522, 5.921, 4.835], [6.041, 2.187, 2.964], [6.329, 0.048, 4.466], [8.314, 3.537, 3.036], [4.138, 0.63, 10.047], [5.214, 9.459, 1.846], [7.123, 6.565, 7.802], [9.344, 6.365, 6.354], [7.116, 5.295, 4.812], [5.058, 5.056, 8.37], [2.446, 6.829, 6.199], [8.217, 9.35, 2.485], [9.7, 1.607, 6.735], [8.316, 6.161, 1.778], [0.681, 3.486, 8.544], [0.552, 8.547, 6.915], [3.22, 4.309, 6.532], [0.866, 4.71, 0.639], [8.849, 1.722, 9.067], [9.767, 3.474, 5.027], [1.709, 1.913, 5.56], [2.016, 5.117, 4.229], [6.464, 7.796, 4.091], [6.279, 1.84, 9.331], [1.736, 6.813, 8.715], [5.195, 8.25, 6.291], [3.093, 0.882, 2.17], [1.53, 2.081, 0.424], [7.045, 2.451, 5.385]], "Si": [[1.505, 3.513, 9.907], [3.841, 4.019, 8.135], [5.962, 6.172, 4.136], [6.88, 5.54, 1.417], [4.566, 8.779, 7.648], [1.549, 1.377, 1.93], [8.598, 5.853, 7.681], [9.696, 9.744, 3.256], [0.136, 1.945, 5.256], [3.023, 5.576, 5.368], [1.891, 7.74, 7.419], [5.93, 1.695, 4.524], [7.609, 1.142, 9.918], [3.863, 10.071, 1.186], [1.11, 8.96, 0.802], [4.879, 1.255, 8.76], [5.859, 6.389, 8.79], [7.238, 2.816, 2.073]], "Y": [[0.358, 4.486, 3.021], [8.525, 7.95, 0.497], [9.388, 10.01, 7.969]]}}, "run_times": ["a learned potential's quench at 7 K/ps in LAMMPS, 4 melts to a run, 4 runs (401 atoms): 3,247 to 4,013 s each on 4 vCPUs (AMD EPYC, Intel Xeon).", "a learned potential's quench of 6 small cells in LAMMPS (80 atoms): 170 s on 4 vCPUs (AMD EPYC).", "r²SCAN relaxation, 6 runs (78 to 80 atoms): 29 to 60 s each on 16 vCPUs (AMD EPYC, Intel Xeon).", "r²SCAN single point, 6 runs (78 to 80 atoms): 8 to 23 s each on 16 vCPUs (Intel Xeon).", "HSE06 single point, 6 runs (78 to 80 atoms): 16 to 35 s each on 16 vCPUs (AMD EPYC, Intel Xeon)."]}